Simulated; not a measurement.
{"series": "The slip by [0 1 0] on (0 0 1) in D0₂₂ crystals", "what_changes": "the crystal", "about": "These values are gathered from the members' own records, and the series may have further members that aren't given here. A pair of members is compared in the methods that have both. The methods disagree on it if two put it in opposite orders, each by more than any stated margin, and it's otherwise too close to tell if one is within that margin. Signs are counted likewise. A percentage is null where the mean size is within the margin. Agreement between methods doesn't show that they're right.", "quantities": [{"quantity": "the highest energy on the straight path, in mJ/m²", "methods_and_checks": ["r²SCAN relaxed a member in the DFT code, with plane waves and PAW, and any other functional is a single point on that structure, scaled to its own volume but for HSE06 and TASK. The energy of slip hasn't been checked against measurements."], "members": [{"member": "TiAl3", "r2SCAN": 2028.0, "PBEsol": 1991.0, "RPBE": 1795.0, "LDA": 2033.0}, {"member": "TaAl3", "r2SCAN": 2654.0, "PBEsol": 2494.0, "RPBE": 2275.0, "LDA": 2561.0}], "agreement": {"margin": 5.0, "all methods": {"on_each_member's_sign": {"agree": 2, "disagree": 0}, "on_each_pair's_order": {"agree": 1, "disagree": 0}}, "PBEsol against r2SCAN": {"on_each_member's_sign": {"agree": 2, "disagree": 0}, "on_each_pair's_order": {"agree": 1, "disagree": 0}, "mean_difference": -98.5, "mean_absolute_difference_as_percent_of_the_mean_size": 4.2, "mean_absolute_difference_in_changes_between_members_as_percent_of_their_mean_size": 19.6}, "RPBE against r2SCAN": {"on_each_member's_sign": {"agree": 2, "disagree": 0}, "on_each_pair's_order": {"agree": 1, "disagree": 0}, "mean_difference": -306.0, "mean_absolute_difference_as_percent_of_the_mean_size": 13.1, "mean_absolute_difference_in_changes_between_members_as_percent_of_their_mean_size": 23.3}, "LDA against r2SCAN": {"on_each_member's_sign": {"agree": 2, "disagree": 0}, "on_each_pair's_order": {"agree": 1, "disagree": 0}, "mean_difference": -44.0, "mean_absolute_difference_as_percent_of_the_mean_size": 2.1, "mean_absolute_difference_in_changes_between_members_as_percent_of_their_mean_size": 15.7}}}]}